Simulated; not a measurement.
{"formula": "Zn3MnSe4", "space_group": "I-42m", "property": "effective masses", "method": {"name": "r²SCAN without spin–orbit coupling or phonons, as the bare bands' conductivity masses, averaged over each edge's carriers at 300 K", "program": "The DFT code and BoltzTraP2 26.3.1", "known_error": "We have no test on magnets, whose masses depend strongly on the functional."}, "notes": ["A carrier's mass is the harmonic mean over directions.", "The distance to the next band is the least at one k-point, among the states within 0.1 eV of the edge.", "The masses are averaged over magnetic domains.", "The moments are held in their order, which a real crystal may have lost at 300 K. Another order, even of nearly the same energy, can halve or double a heavy mass.", "The remaining notes are on the crystal's structure and ground state.", "r²SCAN can choose the wrong magnetic order, or give one to a crystal that really has none."], "caution": "The crystal's structure or ground state is in some doubt; see the notes after the results.", "values": {"electron_mass_mₑ": 0.19, "electron_density_of_states_mass_mₑ": 0.19, "effective_density_of_conduction_states_at_300_K_per_cm3": 2e+18, "distance_to_the_next_conduction_band_of_its_spin_eV": 0.64, "hole_mass_mₑ": 1.0, "hole_masses_by_direction_mₑ": {"in the ab plane": 1.4, "along c": 0.69}, "hole_density_of_states_mass_mₑ": 1.8, "effective_density_of_valence_states_at_300_K_per_cm3": 6.1e+19, "distance_to_the_next_valence_band_of_its_spin_eV": 0.02}, "structure": {"cell": {"a": 5.72, "c": 11.429}, "sites": [["Zn", "2a", 0, 0, 0], ["Zn", "4d", 0, 0.5, 0.25], ["Mn", "2b", 0, 0, 0.5], ["Se", "8i", 0.2444, 0.2444, 0.1273]], "relaxed_in": "r²SCAN", "starting_structure": "a guess, made by putting other elements into another crystal's structure, and relaxing or resizing it with learned potentials"}, "ground_state": {"method": "r²SCAN", "program": "dft", "energy_above_hull_meV_per_atom": 12, "magnetic_order": "antiferromagnetic"}, "notes_on_the_results": {"notes": ["The magnetic cell is twice as large as the crystal's primitive cell. That folds the bands, so the next band can be the same one, brought from another wavevector.", "The remaining notes are on the crystal's structure and ground state.", "Without a U, the gap in r²SCAN of a compound with moments on an open d shell can be several times too narrow."]}, "run_times": {"this_property": ["r²SCAN single point with band energies, 6 runs (16 atoms, 128 k-points, spin-polarised): from 45 s (bands at 46 k-points) to 2.1 min (bands at 320 k-points) on 16 vCPUs (AMD EPYC), summing to 10 min.", "BoltzTraP2, band interpolation and Boltzmann transport (16 atoms, 8 bands, 649 irreducible k-points): 30 s on 4 vCPUs (AMD EPYC).", "Together these used 2.7 vCPU-hours."]}}